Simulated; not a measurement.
{"material": "P2₁/c La₂Si₂O₇(001) on I-42d CdGeAs₂(110)", "family": "junctions of semiconductors and insulators", "design": {"substrate": "CdGeAs2", "film": "La2Si2O7", "fit": 1}, "method": "One abrupt interface between two stoichiometric slabs in vacuum, at 0 K, with the film strained to the substrate. Indices are on the axes of each space group's standard setting. Each crystal was relaxed beforehand in r²SCAN+rVV10 in VASP. The learned potential PET-MAD ranked its faces and endings, and with D3 chose the arrangement, and but for magnetic metals and some other magnets set the film's thinning and inner displacements and each slab's far face, which DFT holds as they are. r²SCAN+rVV10 in our DFT code (PAW, 480 eV, dipole correction) relaxed up to 6 Å on each side of the interface, and the same atoms of each slab alone, for up to three pairs of endings. The values are those of the pair with the highest work of separation less the cost of its two cuts, which is the potential's less what the bare slabs gain in DFT. That pair's bare film is then compared, by its shape, with a table, made once beforehand, of the substrates that this library's calculations relaxed for the same cut of its face. Here the most like of them lies clearly above the lowest in a cell that tiles this one, of those with no more paired anions. So the film is also started from that lowest slab, strained to fit, and relaxed and run in the same way as the search's. It ends 0.19 J/m² lower, so the work of separation, the film's bare levels and the dipole are that film's. The field that carries the film's band edges to the interface in the joined cell is still fitted with the search's own film. Band edges are those of the unstrained bulk crystals in HSE06, plus any spin–orbit shift, lined up by the atoms' potentials in each slab's middle, and followed to the interface along any field there. The spin–orbit shifts of CdGeAs₂ are HSE06's own, on that build. They're how far the whole zone's edges move, against the mean potential, when the coupling is turned on. The spin–orbit shifts of La₂Si₂O₇ are from r²SCAN in VASP.", "check_against_measurements": {"summary": "The valence offsets were compared with published measurements on 103 pairs, whatever face was measured, and the conduction offsets on 40, many of them derived from measured gaps. They were 0.91 and 0.93 eV off (root mean square). Half of the valence offsets were within 0.38 eV, but 19 missed by over 1 eV, and the worst by 3.9 eV. Sorted afterwards, those with a face that is said to be made neutral by a partly filled plane, or with a warning of a field, did no better than predicting no change, and those with a gap of over 6 eV were about 1.2 eV off. The work and the dipole are unchecked. About a fifth of the library was added after this comparison: most of its magnets, ordered alloys and semimetals, every crystal of over 24 atoms, and those with Pr, Nd or a noble gas.", "properties": {"valence offset": {"bar": "missed, with a mean error in a change of 0.92 eV, against a bar of 0.35 and 1.76 for predicting no change", "least_change_taken_as_resolved": "0.95 eV"}, "conduction offset": {"bar": "missed, with a mean error in a change of 0.70 eV, against a bar of 0.35 and 1.42 for predicting no change", "least_change_taken_as_resolved": "0.95 eV"}}}, "known_limit": "Our DFT code often warns that a k-mesh, which is shifted off Γ, lacks the crystal's symmetry. For 107 bulk crystals with that warning, the HSE06 gaps were within 0.1 eV of VASP's. Its effect on the slabs is untested.", "warnings": ["Only those faces of La₂Si₂O₇ that have small cells were tried, so it may have one of lower energy.", "Nothing tests how far the two crystals would react in time, or whether this interface could be grown. Other faces, endings or oxygen contents can give very different values."], "caution": "Some of these results are doubtful; see the notes after them.", "substrate": {"formula": "CdGeAs2", "space_group": "I-42d", "lattice_lengths_A": [5.96, 5.96, 11.266], "face": "(110)", "cells_in_the_ending": 1, "outer_planes_before_relaxing": "CdGeAs₂, CdGeAs₂ at 2.2 Å", "on_the_relaxed_bare_face": "each element's outermost atom lies at a depth of 0.0 Å for As, 0.9 Å for Cd and 1.0 Å for Ge", "hse06_gap_eV": 0.44, "r2scan_rvv10_gap_without_spin_orbit_coupling_eV": 0.15, "spin_orbit_coupling_included": true, "bare_ionisation_energy_eV": 5.08, "bare_electron_affinity_eV": 4.63}, "film": {"formula": "La2Si2O7", "space_group": "P2_1/c", "lattice_lengths_A": [5.424, 8.746, 14.177], "face": "(001)", "cells_in_the_ending": 1, "outer_planes_before_relaxing": "LaO, O at 0.4 Å, SiO at 1.2 Å, LaO₂ at 2.4 Å", "on_the_relaxed_bare_face": "each element's outermost atom lies at a depth of 0.0 Å for O, 0.7 Å for Si and 1.6 Å for La", "note": "The lattice lengths are the unstrained crystal's, and the bare levels the strained film's.", "hse06_gap_eV": 6.95, "r2scan_rvv10_gap_without_spin_orbit_coupling_eV": 5.57, "spin_orbit_coupling_included": true, "bare_ionisation_energy_eV": 9.58, "bare_electron_affinity_eV": 2.64}, "fit": "2 cells of La₂Si₂O₇(001) on 2 of CdGeAs₂(110), with [010] along [1-10], in 95.0 Å² and 220 atoms; the film is strained by +3.8% and −3.6% in the plane and +0.4% along its normal", "values": {"valence_offset_eV": -2.73, "conduction_offset_eV": 3.77, "work_of_separation_J_per_m2": 0.46, "shortest_distance_across_A": 1.87, "interface_dipole_eV": null, "alignment": "straddling (type I), with the lower conduction edge in CdGeAs₂ and the higher valence edge in CdGeAs₂"}, "standard_errors": {}, "definitions": {"valence_offset_eV": "The film's valence edge less the substrate's.", "conduction_offset_eV": "The film's conduction edge less the substrate's.", "work_of_separation_J_per_m2": "The energy to part the interface into two relaxed slabs, with the film still strained.", "shortest_distance_across_A": "The shortest distance between an atom of the substrate and one of the film.", "interface_dipole_eV": "How far joining raises the film's levels against the substrate's, from where a common vacuum level puts them."}, "search": ["the learned potential PET-MAD, with D3's dispersion, relaxed 64 placings of 2 pairs of endings, and has a work of separation of 0.69 J/m² for this one, against its own bare slabs", "CdGeAs₂ ends, before relaxing and in one cell of its face, in CdGeAs₂, CdGeAs₂ at 2.2 Å", "La₂Si₂O₇ ends, before relaxing and in one cell of its face, in LaO, O at 0.4 Å, SiO at 1.2 Å, LaO₂ at 2.4 Å"], "other_endings": ["with La₂Si₂O₇ ending in LaO₂, SiO at 0.9 Å, LaO₂ at 2.1 Å, O₂ at 2.4 Å, the search's own cells rank 0.09 J/m² behind in the same DFT, and that pair was taken no further"], "bonding": "shortest distance across 1.87 Å (O–Ge, the film's atom first); contacts within 1.17 times their covalent radii and 0.7 Å of both atoms' shortest: O–Ge 1.1 per nm² at 1.87 Å, O–Cd 1.1 per nm² at 2.27 Å, La–As 2.1 per nm² at 3.05–3.15 Å", "structure": {"cell_A": [[5.049, 6.749, 0.0], [-9.02, 6.749, 0.0], [0.0, 0.0, 57.6]], "symbols": "As Cd Ge As As Cd Ge As As Cd Ge As As Cd Ge As As Cd Ge As As Cd Ge As As Cd Ge As As Cd Ge As As Cd Ge As As Cd Ge As As Cd Ge As As Cd Ge As As Cd Ge As As Cd Ge As As Cd Ge As As Cd Ge As As Cd Ge As As Cd Ge As As Cd Ge As As Cd Ge As As Cd Ge As As Cd Ge As La O O Si O O La O O O Si Si O O O La O O Si La O O O O La Si O O La O O O Si Si O O O La O O Si La O O O O La Si O O La O O O Si Si O O O La O O Si O O La La O O Si O O La O O O Si Si O O O La O O Si La O O O O La Si O O La O O O Si Si O O O La O O Si La O O O O La Si O O La O O O Si Si O O O La O O Si O O La", "substrate_atoms": 88, "positions_from_the_learned_potential_A": [[2.6, 6.12, 6.96], [2.2, 3.68, 7.83], [-2.47, 6.91, 7.89], [-0.2, 2.53, 7.38], [-0.9, 5.86, 9.38], [-5.42, 6.72, 9.4], [-3.01, 10.17, 9.49], [-5.31, 9.35, 9.68], [0.17, 2.64, 11.5], [-1.98, 6.76, 11.64], [2.5, 3.36, 11.64], [2.59, 5.81, 11.72], [-5.44, 9.18, 13.61], [-2.98, 10.12, 13.73], [-5.5, 6.75, 13.73], [-0.79, 6.0, 13.85], [2.73, 6.0, 15.72], [2.52, 3.37, 15.84], [-1.99, 6.75, 15.84], [0.06, 2.43, 15.96], [-0.93, 5.81, 17.82], [-5.5, 6.75, 17.95], [-2.98, 10.12, 17.95], [-5.3, 9.38, 18.07], [0.21, 2.63, 19.93], [-1.99, 6.75, 20.05], [2.52, 3.37, 20.05], [2.59, 5.81, 20.17], [-5.44, 9.18, 22.04], [-2.98, 10.12, 22.16], [-5.5, 6.75, 22.16], [-0.79, 6.0, 22.28], [2.74, 6.0, 24.13], [2.42, 3.38, 24.19], [-1.99, 6.76, 24.25], [-0.03, 2.47, 24.45], [-0.9, 5.83, 26.22], [-5.39, 6.54, 26.55], [-3.02, 10.14, 26.26], [-5.29, 9.21, 26.32], [0.18, 2.91, 28.61], [-0.04, 0.3, 28.29], [2.34, 3.61, 27.85], [2.64, 5.81, 28.42], [-4.44, 6.12, 6.96], [-4.83, 3.68, 7.83], [4.57, 6.91, 7.89], [-2.18, 9.28, 7.38], [-2.89, 12.61, 9.38], [1.62, 6.72, 9.4], [-1.03, 3.42, 9.49], [-3.33, 2.6, 9.68], [-1.82, 9.39, 11.5], [0.01, 0.01, 11.64], [0.51, 10.11, 11.64], [-4.45, 5.81, 11.72], [1.59, 9.18, 13.61], [-0.99, 3.37, 13.73], [1.53, 6.75, 13.73], [-7.82, 6.0, 13.85], [-4.3, 6.0, 15.72], [0.54, 10.12, 15.84], [5.05, 6.75, 15.84], [-1.92, 9.18, 15.96], [-2.92, 12.56, 17.82], [1.53, 6.75, 17.95], [-0.99, 3.37, 17.95], [-3.31, 2.63, 18.07], [-1.78, 9.38, 19.93], [5.05, 6.75, 20.05], [0.54, 10.12, 20.05], [-4.45, 5.81, 20.17], [1.59, 9.18, 22.04], [-0.99, 3.37, 22.16], [1.53, 6.75, 22.16], [-7.82, 6.0, 22.28], [-4.3, 5.98, 24.17], [-4.44, 3.34, 24.34], [0.02, 0.03, 24.27], [-1.87, 9.2, 24.33], [-2.86, 12.58, 26.23], [1.53, 6.85, 26.27], [-1.04, 3.39, 26.51], [-3.38, 2.68, 26.7], [-1.99, 9.43, 28.3], [-2.5, 6.81, 28.0], [-4.75, 3.67, 28.52], [-4.7, 6.01, 29.05], [-0.04, 0.34, 50.43], [-3.52, 11.75, 50.64], [2.93, 6.49, 50.44], [2.14, 7.71, 49.76], [-1.69, 2.09, 49.6], [-8.12, 7.65, 48.38], [-1.01, 3.72, 48.07], [-5.4, 9.46, 48.05], [1.57, 7.33, 48.27], [1.2, 4.7, 47.66], [0.66, 6.23, 47.49], [0.61, 0.99, 46.78], [-0.02, 2.42, 46.34], [4.71, 6.54, 46.26], [-6.91, 7.63, 46.11], [2.45, 3.49, 46.05], [0.48, 6.62, 45.92], [2.98, 5.27, 44.77], [4.25, 6.24, 44.73], [-1.5, 3.19, 44.07], [3.69, 7.54, 43.93], [-3.54, 12.33, 43.88], [0.91, 3.73, 43.77], [-5.73, 9.3, 43.73], [1.13, 6.5, 43.58], [1.89, 2.74, 42.92], [-7.67, 7.97, 42.86], [-1.47, 2.43, 41.78], [4.84, 6.89, 41.66], [2.5, 5.93, 41.55], [2.09, 3.27, 41.39], [-4.47, 11.07, 41.29], [2.99, 4.5, 40.86], [-1.64, 2.68, 40.2], [-7.71, 6.23, 39.77], [-0.75, 3.92, 39.66], [-1.15, 1.25, 39.51], [1.55, 7.03, 39.4], [2.82, 4.76, 39.28], [-0.02, 5.96, 38.2], [-0.55, 4.45, 38.14], [0.21, 0.68, 37.48], [-6.46, 8.0, 37.32], [0.43, 3.46, 37.29], [0.92, 8.35, 37.18], [2.71, 6.39, 37.13], [2.84, 3.99, 36.98], [2.15, 7.7, 36.33], [-1.59, 1.87, 36.3], [-8.08, 7.38, 35.22], [-1.08, 3.7, 35.07], [-5.28, 9.71, 34.91], [1.67, 7.4, 34.8], [1.39, 4.76, 34.82], [0.75, 6.17, 34.3], [0.73, 1.04, 33.68], [0.17, 2.55, 33.46], [4.82, 6.68, 32.98], [-6.77, 7.91, 33.08], [2.32, 3.56, 32.94], [0.56, 6.05, 32.69], [3.3, 5.18, 31.52], [4.15, 6.6, 31.5], [3.15, 7.81, 31.17], [-3.67, 13.1, 30.43], [1.14, 7.13, 30.72], [-4.56, 3.72, 50.43], [0.99, 8.38, 50.64], [-1.58, 9.86, 50.44], [-2.37, 11.08, 49.76], [-6.2, 5.47, 49.6], [-3.61, 4.27, 48.38], [-5.52, 7.09, 48.07], [-0.89, 6.08, 48.05], [-2.94, 10.71, 48.27], [-3.31, 8.08, 47.66], [-3.85, 9.61, 47.49], [-3.9, 4.36, 46.78], [-4.53, 5.79, 46.34], [0.2, 9.92, 46.26], [-2.4, 4.25, 46.11], [-2.06, 6.87, 46.05], [-4.03, 9.99, 45.92], [-1.53, 8.64, 44.77], [-0.26, 9.62, 44.73], [-6.01, 6.56, 44.07], [-0.82, 10.91, 43.93], [0.97, 8.95, 43.88], [-3.6, 7.1, 43.77], [-1.22, 5.93, 43.73], [-3.38, 9.87, 43.58], [-2.62, 6.11, 42.92], [-3.16, 4.6, 42.86], [-5.98, 5.8, 41.78], [0.33, 10.26, 41.66], [-2.01, 9.3, 41.55], [-2.42, 6.64, 41.39], [0.04, 7.69, 41.29], [-1.52, 7.88, 40.86], [-6.15, 6.05, 40.2], [-3.2, 2.85, 39.77], [-5.26, 7.29, 39.66], [-5.66, 4.63, 39.51], [-2.96, 10.41, 39.4], [-1.7, 8.13, 39.28], [-4.53, 9.34, 38.2], [-5.06, 7.82, 38.14], [-4.3, 4.06, 37.48], [-1.95, 4.63, 37.32], [-4.08, 6.83, 37.29], [-3.59, 11.73, 37.18], [-1.8, 9.77, 37.13], [-1.67, 7.37, 36.98], [-2.36, 11.07, 36.33], [-6.1, 5.24, 36.29], [-3.62, 3.86, 35.17], [-5.59, 7.08, 35.03], [-0.78, 6.33, 34.89], [-2.82, 10.76, 34.79], [-3.17, 8.14, 34.62], [-3.78, 9.59, 34.22], [-3.8, 4.26, 33.62], [-4.4, 5.76, 33.43], [0.48, 9.85, 32.78], [-2.26, 4.46, 33.07], [-2.23, 6.77, 32.9], [-4.08, 9.68, 32.62], [-1.03, 8.19, 31.46], [-0.42, 9.71, 31.43], [-1.47, 10.88, 31.27], [0.65, 9.55, 30.14], [-3.55, 10.81, 30.62]], "relaxed_positions_A": [[2.6, 6.12, 6.96], [2.2, 3.68, 7.83], [-2.47, 6.91, 7.89], [-0.2, 2.53, 7.38], [-0.9, 5.86, 9.38], [-5.42, 6.72, 9.4], [-3.01, 10.17, 9.49], [-5.31, 9.35, 9.68], [0.17, 2.64, 11.5], [-1.98, 6.76, 11.64], [2.5, 3.36, 11.64], [2.59, 5.81, 11.72], [-5.44, 9.18, 13.61], [-2.98, 10.12, 13.73], [-5.5, 6.75, 13.73], [-0.79, 6.0, 13.85], [2.73, 6.0, 15.72], [2.52, 3.37, 15.84], [-1.99, 6.75, 15.84], [0.06, 2.43, 15.96], [-0.93, 5.81, 17.82], [-5.5, 6.75, 17.95], [-2.98, 10.12, 17.95], [-5.3, 9.38, 18.07], [0.21, 2.63, 19.93], [-1.99, 6.75, 20.05], [2.52, 3.37, 20.05], [2.59, 5.81, 20.17], [-5.44, 9.18, 22.04], [-2.98, 10.12, 22.16], [-5.5, 6.75, 22.16], [-0.79, 6.0, 22.28], [2.74, 5.99, 24.13], [2.41, 3.36, 24.2], [-2.0, 6.75, 24.24], [-0.04, 2.44, 24.43], [-0.94, 5.81, 26.23], [-5.4, 6.54, 26.53], [-3.02, 10.13, 26.28], [-5.3, 9.21, 26.34], [0.12, 2.89, 28.55], [-0.06, 0.27, 28.31], [2.27, 3.65, 27.79], [2.6, 5.8, 28.46], [-4.44, 6.12, 6.96], [-4.83, 3.68, 7.83], [4.57, 6.91, 7.89], [-2.18, 9.28, 7.38], [-2.89, 12.61, 9.38], [1.62, 6.72, 9.4], [-1.03, 3.42, 9.49], [-3.33, 2.6, 9.68], [-1.82, 9.39, 11.5], [0.01, 0.01, 11.64], [0.51, 10.11, 11.64], [-4.45, 5.81, 11.72], [1.59, 9.18, 13.61], [-0.99, 3.37, 13.73], [1.53, 6.75, 13.73], [-7.82, 6.0, 13.85], [-4.3, 6.0, 15.72], [0.54, 10.12, 15.84], [5.05, 6.75, 15.84], [-1.92, 9.18, 15.96], [-2.92, 12.56, 17.82], [1.53, 6.75, 17.95], [-0.99, 3.37, 17.95], [-3.31, 2.63, 18.07], [-1.78, 9.38, 19.93], [5.05, 6.75, 20.05], [0.54, 10.12, 20.05], [-4.45, 5.81, 20.17], [1.59, 9.18, 22.04], [-0.99, 3.37, 22.16], [1.53, 6.75, 22.16], [-7.82, 6.0, 22.28], [-4.3, 5.99, 24.16], [-4.47, 3.35, 24.32], [0.01, 0.0, 24.27], [-1.9, 9.18, 24.34], [-2.88, 12.56, 26.24], [1.5, 6.82, 26.29], [-1.07, 3.37, 26.46], [-3.42, 2.67, 26.68], [-1.98, 9.38, 28.32], [-2.55, 6.75, 28.03], [-4.76, 3.64, 28.54], [-4.78, 5.98, 29.04], [-0.02, 0.36, 50.52], [-3.5, 11.77, 50.73], [2.96, 6.5, 50.52], [2.17, 7.73, 49.84], [-1.66, 2.11, 49.69], [-8.09, 7.66, 48.46], [-0.98, 3.73, 48.16], [-5.37, 9.47, 48.14], [1.6, 7.35, 48.36], [1.23, 4.72, 47.75], [0.68, 6.25, 47.57], [0.64, 1.0, 46.87], [0.01, 2.43, 46.42], [4.74, 6.56, 46.35], [-6.88, 7.64, 46.2], [2.47, 3.51, 46.13], [0.5, 6.63, 46.01], [3.0, 5.29, 44.85], [4.28, 6.26, 44.81], [-1.47, 3.2, 44.16], [3.72, 7.56, 44.01], [-3.52, 12.34, 43.96], [0.94, 3.74, 43.86], [-5.7, 9.32, 43.82], [1.16, 6.51, 43.66], [1.92, 2.75, 43.01], [-7.64, 7.99, 42.95], [-1.44, 2.44, 41.87], [4.87, 6.9, 41.75], [2.52, 5.94, 41.64], [2.11, 3.28, 41.48], [-4.45, 11.08, 41.38], [3.01, 4.52, 40.94], [-1.61, 2.69, 40.29], [-7.69, 6.24, 39.86], [-0.72, 3.93, 39.75], [-1.12, 1.27, 39.6], [1.58, 7.05, 39.49], [2.84, 4.77, 39.36], [0.01, 5.98, 38.29], [-0.53, 4.46, 38.22], [0.24, 0.7, 37.57], [-6.43, 8.02, 37.41], [0.46, 3.47, 37.38], [0.94, 8.37, 37.27], [2.74, 6.41, 37.22], [2.87, 4.01, 37.07], [2.18, 7.71, 36.42], [-1.56, 1.88, 36.38], [-8.05, 7.36, 35.28], [-1.05, 3.72, 35.15], [-5.24, 9.73, 34.98], [1.71, 7.4, 34.88], [1.42, 4.77, 34.91], [0.79, 6.18, 34.39], [0.76, 1.04, 33.73], [0.2, 2.55, 33.54], [4.88, 6.68, 33.0], [-6.74, 7.93, 33.13], [2.35, 3.57, 33.05], [0.62, 6.06, 32.78], [3.33, 5.16, 31.57], [4.18, 6.58, 31.54], [3.2, 7.8, 31.19], [-3.66, 13.06, 30.43], [1.17, 7.12, 30.81], [-4.53, 3.73, 50.52], [1.01, 8.4, 50.73], [-1.55, 9.88, 50.52], [-2.34, 11.1, 49.84], [-6.17, 5.48, 49.69], [-3.58, 4.29, 48.46], [-5.49, 7.11, 48.16], [-0.86, 6.1, 48.14], [-2.91, 10.72, 48.36], [-3.28, 8.09, 47.75], [-3.83, 9.62, 47.57], [-3.87, 4.37, 46.87], [-4.5, 5.81, 46.42], [0.23, 9.93, 46.35], [-2.37, 4.27, 46.2], [-2.04, 6.88, 46.13], [-4.01, 10.01, 46.01], [-1.51, 8.66, 44.85], [-0.23, 9.63, 44.81], [-5.98, 6.58, 44.16], [-0.79, 10.93, 44.01], [0.99, 8.97, 43.96], [-3.57, 7.12, 43.86], [-1.19, 5.94, 43.82], [-3.35, 9.88, 43.66], [-2.59, 6.13, 43.01], [-3.13, 4.62, 42.95], [-5.95, 5.82, 41.87], [0.36, 10.28, 41.75], [-1.99, 9.32, 41.64], [-2.4, 6.66, 41.48], [0.06, 7.71, 41.38], [-1.5, 7.89, 40.94], [-6.12, 6.06, 40.29], [-3.18, 2.87, 39.86], [-5.23, 7.3, 39.75], [-5.63, 4.64, 39.6], [-2.93, 10.42, 39.49], [-1.67, 8.15, 39.36], [-4.5, 9.35, 38.29], [-5.04, 7.84, 38.22], [-4.27, 4.07, 37.57], [-1.92, 4.64, 37.41], [-4.05, 6.85, 37.38], [-3.57, 11.74, 37.27], [-1.78, 9.78, 37.22], [-1.64, 7.38, 37.07], [-2.33, 11.09, 36.42], [-6.07, 5.26, 36.37], [-3.59, 3.85, 35.23], [-5.56, 7.1, 35.12], [-0.74, 6.33, 34.97], [-2.78, 10.77, 34.87], [-3.13, 8.14, 34.74], [-3.74, 9.6, 34.31], [-3.76, 4.28, 33.69], [-4.37, 5.78, 33.52], [0.53, 9.88, 32.81], [-2.22, 4.5, 33.14], [-2.2, 6.82, 33.01], [-4.0, 9.66, 32.71], [-1.0, 8.21, 31.51], [-0.36, 9.73, 31.47], [-1.41, 10.9, 31.28], [0.69, 9.56, 30.16], [-3.5, 10.77, 30.7]], "largest_force_eV_per_A": 0.065}, "notes_on_the_results": {"warnings": ["Alone, the slab of La₂Si₂O₇ has rearranged, moving an atom of La by 2.6 Å. Its bare levels are that slab's, and the work is measured against it.", "The joined cell is the search's own, and wasn't started again from the lower bare film, so it may not be the lowest. A lower one would have a higher work, and could have another line-up and dipole.", "The comparison with measurements had each search's own bare slabs and joined cell, so it doesn't test a work that is found this way.", "The comparison with measurements had no search of the whole zone, and took every spin–orbit shift from r²SCAN, so it doesn't test how the edges of CdGeAs₂ are found here."], "why_null": "Values of interface_dipole_eV that aren't known to be sound are left out."}, "run_times": ["structure search with the learned potential PET-MAD and D3 (220 atoms): 883 s on 16 vCPUs (AMD EPYC).", "r²SCAN+rVV10 potentials and edges of a bulk crystal in our DFT code, 2 runs (8 to 44 atoms): 8 to 11 s each on 16 vCPUs (AMD EPYC).", "HSE06 band edges of a bulk crystal in our DFT code (8 atoms): 21 s on 16 vCPUs (AMD EPYC).", "HSE06 band edges of a bulk crystal in our DFT code (44 atoms): 19 s on 60 vCPUs (AMD EPYC).", "r²SCAN+rVV10 relaxation of a slab in our DFT code, 5 runs (88 to 220 atoms): 187 to 1,778 s each on 16 vCPUs (Intel Xeon).", "r²SCAN+rVV10 single point of a slab in our DFT code, 5 runs (88 to 220 atoms): 101 to 725 s each on 16 vCPUs (Intel Xeon).", "r²SCAN+rVV10 relaxation of the film that starts from the table's slab in our DFT code (132 atoms): 428 s on 16 vCPUs (Intel Xeon).", "r²SCAN+rVV10 single point of the film that starts from the table's slab in our DFT code (132 atoms): 70 s on 16 vCPUs (Intel Xeon).", "HSE06 band edges of CdGeAs₂, at listed points and over the zone, in our DFT code (8 atoms): 14 s on 16 vCPUs (Intel Xeon).", "HSE06 band edges of CdGeAs₂ over the zone, without and with spin–orbit coupling, each started from r²SCAN, in our DFT code (8 atoms): 160 s on 16 vCPUs (Intel Xeon).", "HSE06 band edges of La₂Si₂O₇, at listed points and over the zone, in our DFT code (44 atoms): 33 s on 16 vCPUs (Intel Xeon)."]}